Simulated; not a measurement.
{"material": "P6₃/mmc Zn(0001) on P6₃/m Si₃N₄(0001)", "family": "metals on semiconductors and insulators", "design": {"substrate": "Si3N4", "film": "Zn", "fit": 1}, "method": "One abrupt interface between two stoichiometric slabs in vacuum, at 0 K, with the film strained to the substrate. Indices are on the axes of each space group's standard setting. Each crystal was relaxed beforehand in r²SCAN+rVV10 in VASP. The learned potential PET-MAD ranked its faces and endings, and with D3 chose the arrangement, and but for magnetic metals and some other magnets set the film's thinning and inner displacements and each slab's far face, which DFT holds as they are. r²SCAN+rVV10 in our DFT code (PAW, 480 eV, dipole correction) relaxed up to 6 Å on each side of the interface, and the same atoms of each slab alone, for up to three pairs of endings. The values are those of the pair with the highest work of separation less the cost of its two cuts, which is the potential's less what the bare slabs gain in DFT. Band edges are those of the unstrained bulk crystals in HSE06, plus any spin–orbit shift from r²SCAN in VASP, lined up by the atoms' potentials in each slab's middle, and followed to the interface along any field there.", "check_against_measurements": {"summary": "The barriers were compared with published measurements on 249 pairs, whatever face was measured and with a pair's two barriers related by its measured gap, and were 0.45 eV off for electrons and 0.53 for holes (root mean square), with the largest misses on wide gaps. Their differences between two substrates under one metal beat predicting none, though for electrons only narrowly without the gaps of over 5 eV, but those between two metals on one substrate didn't: they were 0.44 eV off against 0.38, though 70% of those measured at 0.2 eV or more had the right sign. The works were compared with those of 62 pairs, mostly from liquid drops on ceramics or glass and then raised by 28% (the median by which the solid metals' calculated surface energies exceed their liquids' measured surface tensions), and were 0.76 J/m² too high on average, most of all on nitrides, SiC and diamond, and their differences were worse than predicting none (1.04 against 0.54 J/m²). The dipole is unchecked. Where two metals' barriers were calculated to differ by 0.65 eV or more, the measured difference was typically a third of that, so a ranking of metals is the calculation's, and may not hold in real contacts. The 25 electron barriers that were calculated at 0.6 eV or less, with 1.5 eV or more for holes, were 0.5 eV too low on average. About a fifth of the library was added after this comparison: most of its magnets, ordered alloys and semimetals, every crystal of over 24 atoms, and those with Pr, Nd or a noble gas. Eleven electron barriers with those metals, seven of them Cr's, were then 0.77 eV off, or 0.43 without Cr on BN, which was 2.2 eV too low. Three more were stopped unfinished.", "properties": {"electron barrier": {"bar": "missed, with an error in a change of substrate of 0.63 eV, against a bar of 0.40 and 1.31 for predicting no change", "least_change_taken_as_resolved": "0.65 eV"}, "hole barrier": {"bar": "missed, with an error in a change of substrate of 0.80 eV, against a bar of 0.40 and 1.71 for predicting no change", "least_change_taken_as_resolved": "0.8 eV"}}, "failed": {"a barrier's change between two metals on one substrate": "an error of 0.44 eV, against a bar of 0.40 and 0.38 for predicting no change", "work of separation": "an error in a change of 1.04 J/m², against a bar of 0.45 and 0.54 for predicting no change"}}, "warnings": ["Nothing tests how far the two crystals would react in time, or whether this interface could be grown. Other faces, endings or oxygen contents can give very different values."], "caution": "Some of these results are doubtful; see the notes after them.", "substrate": {"formula": "Si3N4", "space_group": "P6_3/m", "lattice_lengths_A": [7.597, 7.597, 2.903], "face": "(0001)", "cells_in_the_ending": 1, "outer_planes_before_relaxing": "Si₃N₄, Si₃N₄ at 1.5 Å, Si₃N₄ at 2.9 Å", "on_the_relaxed_bare_face": "each element's outermost atom lies at a depth of 0.0 Å for N and 0.5 Å for Si", "hse06_gap_eV": 5.79, "r2scan_rvv10_gap_without_spin_orbit_coupling_eV": 4.97, "spin_orbit_coupling_included": false, "bare_ionisation_energy_eV": 6.82, "bare_electron_affinity_eV": 1.03}, "film": {"formula": "Zn", "space_group": "P6_3/mmc", "lattice_lengths_A": [2.628, 2.628, 4.727], "face": "(0001)", "cells_in_the_ending": 1, "outer_planes_before_relaxing": "Zn, Zn at 2.4 Å", "note": "The lattice lengths are the unstrained crystal's, and the bare levels the strained film's.", "bare_work_function_eV": 4.26}, "fit": "9 cells of Zn(0001) on 1 of Si₃N₄(0001), with [1-210] along [11-20], in 50.0 Å² and 136 atoms; the film is strained by −3.6% and −3.6% in the plane and +7.8% along its normal", "values": {"electron_barrier_eV": 3.65, "hole_barrier_eV": 2.14, "work_of_separation_J_per_m2": 1.54, "shortest_distance_across_A": 2.11, "interface_dipole_eV": -0.41}, "standard_errors": {}, "definitions": {"electron_barrier_eV": "The substrate's conduction edge less the Fermi level.", "hole_barrier_eV": "The Fermi level less the substrate's valence edge.", "work_of_separation_J_per_m2": "The energy to part the interface into two relaxed slabs, with the film still strained.", "shortest_distance_across_A": "The shortest distance between an atom of the substrate and one of the film.", "interface_dipole_eV": "How far joining raises the film's levels against the substrate's, from where a common vacuum level puts them."}, "search": ["the learned potential PET-MAD, with D3's dispersion, relaxed 32 placings, and has a work of separation of 1.84 J/m² for this one", "Si₃N₄ ends, before relaxing and in one cell of its face, in Si₃N₄, Si₃N₄ at 1.5 Å, Si₃N₄ at 2.9 Å", "Zn ends, before relaxing and in one cell of its face, in Zn, Zn at 2.4 Å"], "other_endings": [], "bonding": "shortest distance across 2.11 Å (Zn–N, the film's atom first); contacts within 1.17 times their covalent radii and 0.7 Å of both atoms' shortest: Zn–N 12.0 per nm² at 2.11–2.12 Å, Zn–Si 6.0 per nm² at 2.56–2.58 Å", "structure": {"cell_A": [[7.597, 0.0, 0.0], [-3.799, 6.579, 0.0], [0.0, 0.0, 43.2]], "symbols": "Si Si Si N N N N Si Si Si N N N N Si Si Si N N N N Si Si Si N N N N Si Si Si N N N N Si Si Si N N N N Si Si Si N N N N Si Si Si N N N N Si Si Si N N N N Si Si Si N N N N Si Si Si N N N N Si Si Si N N N N Si Si Si N N N N Zn Zn Zn Zn Zn Zn Zn Zn Zn Zn Zn Zn Zn Zn Zn Zn Zn Zn Zn Zn Zn Zn Zn Zn Zn Zn Zn Zn Zn Zn Zn Zn Zn Zn Zn Zn Zn Zn Zn Zn Zn Zn Zn Zn Zn", "substrate_atoms": 91, "positions_from_the_learned_potential_A": [[0.04, 2.71, 7.06], [-1.48, 5.19, 7.06], [1.43, 5.27, 7.05], [-0.0, 4.39, 6.59], [1.41, 1.93, 6.79], [4.76, 4.4, 6.79], [5.22, 0.26, 6.78], [3.98, 3.91, 8.19], [5.19, 1.18, 8.19], [2.23, 1.5, 8.19], [3.8, 2.19, 8.24], [2.34, 4.55, 8.29], [-1.04, 2.27, 8.28], [-1.32, 6.34, 8.29], [-0.19, 2.65, 9.76], [-1.41, 5.41, 9.76], [1.59, 5.1, 9.76], [-0.0, 4.39, 9.71], [1.38, 1.91, 9.71], [4.76, 4.43, 9.71], [5.25, 0.24, 9.71], [4.01, 3.91, 11.17], [5.18, 1.16, 11.17], [2.21, 1.52, 11.17], [3.8, 2.19, 11.17], [2.42, 4.6, 11.18], [-1.02, 2.19, 11.18], [-1.39, 6.37, 11.19], [-0.22, 2.67, 12.63], [-1.38, 5.43, 12.63], [1.59, 5.06, 12.63], [-0.0, 4.39, 12.63], [1.37, 1.97, 12.63], [4.82, 4.41, 12.63], [5.2, 0.2, 12.63], [4.01, 3.91, 14.08], [5.18, 1.15, 14.08], [2.21, 1.52, 14.08], [3.8, 2.19, 14.08], [2.43, 4.61, 14.08], [-1.02, 2.17, 14.08], [-1.41, 6.38, 14.08], [-0.22, 2.67, 15.53], [-1.38, 5.43, 15.53], [1.59, 5.06, 15.53], [-0.0, 4.39, 15.53], [1.37, 1.97, 15.53], [4.82, 4.41, 15.53], [5.2, 0.2, 15.53], [4.01, 3.91, 16.98], [5.18, 1.15, 16.98], [2.21, 1.52, 16.98], [3.8, 2.19, 16.98], [2.43, 4.61, 16.98], [-1.02, 2.17, 16.98], [-1.41, 6.38, 16.98], [-0.22, 2.67, 18.43], [-1.38, 5.43, 18.43], [1.59, 5.06, 18.43], [-0.0, 4.39, 18.43], [1.37, 1.97, 18.43], [4.82, 4.41, 18.43], [5.2, 0.2, 18.43], [4.01, 3.91, 19.88], [5.18, 1.15, 19.88], [2.21, 1.52, 19.88], [3.8, 2.19, 19.9], [2.43, 4.61, 19.88], [-1.02, 2.17, 19.88], [-1.41, 6.37, 19.88], [-0.2, 2.67, 21.32], [-1.38, 5.42, 21.32], [1.59, 5.07, 21.32], [0.0, 4.38, 21.33], [1.39, 1.97, 21.33], [4.82, 4.39, 21.33], [5.2, 0.21, 21.33], [4.02, 3.91, 22.8], [5.17, 1.14, 22.8], [2.21, 1.53, 22.8], [3.8, 2.19, 22.87], [2.44, 4.6, 22.76], [-1.03, 2.16, 22.75], [-1.41, 6.39, 22.75], [-0.22, 2.67, 24.2], [-1.37, 5.43, 24.2], [1.59, 5.05, 24.2], [-0.0, 4.38, 24.18], [1.36, 2.01, 24.22], [4.86, 4.4, 24.22], [5.18, 0.17, 24.22], [0.0, 2.93, 36.61], [0.01, 4.39, 34.07], [0.0, 2.93, 31.52], [-0.0, 4.4, 29.2], [-0.39, 2.95, 26.91], [1.27, 5.12, 36.61], [5.07, 0.0, 34.07], [1.27, 5.12, 31.52], [4.96, 0.17, 28.33], [1.44, 4.77, 26.9], [6.33, 0.74, 36.61], [-1.26, 2.2, 34.07], [6.33, 0.74, 31.52], [6.39, 2.09, 29.23], [6.4, 0.84, 25.8], [2.53, 2.93, 36.61], [2.54, 4.39, 34.07], [2.53, 2.93, 31.52], [2.59, 4.5, 29.23], [2.48, 2.82, 25.85], [3.8, 5.12, 36.61], [0.01, 0.0, 34.07], [3.8, 5.12, 31.52], [0.0, 0.01, 28.13], [3.68, 5.13, 25.81], [1.27, 0.74, 36.61], [1.27, 2.2, 34.07], [1.27, 0.74, 31.52], [1.45, 2.21, 28.34], [1.32, 0.63, 25.8], [5.07, 2.93, 36.61], [-2.53, 4.39, 34.07], [5.07, 2.93, 31.52], [4.97, 4.23, 28.33], [5.0, 3.03, 25.85], [-1.26, 5.12, 36.61], [2.54, 0.0, 34.07], [-1.27, 5.12, 31.52], [2.41, 0.01, 29.23], [-1.04, 5.44, 26.9], [3.8, 0.74, 36.61], [3.8, 2.2, 34.07], [3.8, 0.74, 31.52], [3.8, 2.2, 29.22], [3.92, 0.74, 25.85]], "relaxed_positions_A": [[0.04, 2.71, 7.06], [-1.48, 5.19, 7.06], [1.43, 5.27, 7.05], [-0.0, 4.39, 6.59], [1.41, 1.93, 6.79], [4.76, 4.4, 6.79], [5.22, 0.26, 6.78], [3.98, 3.91, 8.19], [5.19, 1.18, 8.19], [2.23, 1.5, 8.19], [3.8, 2.19, 8.24], [2.34, 4.55, 8.29], [-1.04, 2.27, 8.28], [-1.32, 6.34, 8.29], [-0.19, 2.65, 9.76], [-1.41, 5.41, 9.76], [1.59, 5.1, 9.76], [-0.0, 4.39, 9.71], [1.38, 1.91, 9.71], [4.76, 4.43, 9.71], [5.25, 0.24, 9.71], [4.01, 3.91, 11.17], [5.18, 1.16, 11.17], [2.21, 1.52, 11.17], [3.8, 2.19, 11.17], [2.42, 4.6, 11.18], [-1.02, 2.19, 11.18], [-1.39, 6.37, 11.19], [-0.22, 2.67, 12.63], [-1.38, 5.43, 12.63], [1.59, 5.06, 12.63], [0.0, 4.39, 12.63], [1.37, 1.97, 12.63], [4.82, 4.41, 12.63], [5.2, 0.2, 12.63], [4.01, 3.91, 14.08], [5.18, 1.15, 14.08], [2.21, 1.52, 14.08], [3.8, 2.19, 14.08], [2.43, 4.61, 14.08], [-1.02, 2.17, 14.08], [-1.41, 6.38, 14.08], [-0.22, 2.67, 15.53], [-1.38, 5.43, 15.53], [1.59, 5.06, 15.53], [0.0, 4.39, 15.53], [1.37, 1.97, 15.53], [4.82, 4.41, 15.53], [5.2, 0.2, 15.53], [4.01, 3.91, 16.98], [5.18, 1.15, 16.98], [2.21, 1.52, 16.98], [3.8, 2.19, 16.98], [2.43, 4.61, 16.98], [-1.02, 2.17, 16.98], [-1.41, 6.38, 16.98], [-0.22, 2.67, 18.43], [-1.38, 5.43, 18.43], [1.59, 5.06, 18.43], [0.0, 4.39, 18.43], [1.37, 1.97, 18.43], [4.82, 4.41, 18.43], [5.2, 0.2, 18.43], [4.01, 3.91, 19.88], [5.18, 1.15, 19.88], [2.21, 1.52, 19.88], [3.8, 2.19, 19.89], [2.43, 4.61, 19.88], [-1.02, 2.17, 19.88], [-1.41, 6.37, 19.88], [-0.21, 2.67, 21.33], [-1.39, 5.42, 21.33], [1.59, 5.07, 21.33], [-0.0, 4.39, 21.36], [1.38, 1.98, 21.34], [4.82, 4.39, 21.34], [5.2, 0.21, 21.34], [4.02, 3.9, 22.81], [5.17, 1.14, 22.81], [2.2, 1.53, 22.81], [3.8, 2.19, 22.85], [2.44, 4.61, 22.77], [-1.03, 2.16, 22.77], [-1.42, 6.39, 22.77], [-0.22, 2.67, 24.23], [-1.39, 5.44, 24.22], [1.6, 5.06, 24.22], [-0.0, 4.4, 24.26], [1.38, 2.04, 24.24], [4.87, 4.35, 24.24], [5.14, 0.19, 24.24], [0.0, 2.93, 36.78], [0.0, 4.39, 34.23], [-0.0, 2.93, 31.69], [0.0, 4.38, 29.39], [-0.41, 2.95, 27.04], [1.27, 5.13, 36.78], [5.07, 0.01, 34.23], [1.27, 5.13, 31.69], [4.98, 0.19, 28.39], [1.45, 4.74, 27.05], [6.33, 0.74, 36.78], [-1.26, 2.2, 34.23], [6.33, 0.74, 31.69], [6.43, 2.06, 29.35], [6.42, 0.86, 25.8], [2.53, 2.93, 36.78], [2.54, 4.39, 34.23], [2.53, 2.93, 31.69], [2.6, 4.51, 29.35], [2.47, 2.8, 25.88], [3.8, 5.13, 36.78], [0.0, 0.01, 34.23], [3.8, 5.13, 31.69], [0.01, 0.0, 28.12], [3.64, 5.12, 25.78], [1.27, 0.74, 36.78], [1.27, 2.2, 34.23], [1.27, 0.74, 31.69], [1.5, 2.18, 28.37], [1.35, 0.59, 25.78], [5.07, 2.93, 36.78], [-2.53, 4.39, 34.23], [5.06, 2.93, 31.69], [4.95, 4.18, 28.35], [5.0, 3.04, 25.88], [-1.27, 5.13, 36.78], [2.54, 0.01, 34.23], [-1.27, 5.13, 31.69], [2.4, -0.02, 29.37], [-1.02, 5.47, 27.06], [3.8, 0.74, 36.78], [3.8, 2.2, 34.23], [3.8, 0.74, 31.69], [3.81, 2.19, 29.38], [3.94, 0.75, 25.89]], "largest_force_eV_per_A": 0.043}, "notes_on_the_results": {"known_limit": "Against measurements of liquid metals on crystals with a gap, this method's works of separation did worse than predicting no change. They are those of ideal, clean faces, and can be many times the measured ones, above all on diamond, SiC and nitrides. "}, "run_times": ["structure search with the learned potential PET-MAD and D3 (136 atoms): 407 s on 16 vCPUs (Intel Xeon).", "r²SCAN+rVV10 potentials and edges of a bulk crystal in our DFT code (14 atoms): 7 s on 16 vCPUs (AMD EPYC).", "HSE06 band edges of a bulk crystal in our DFT code (14 atoms): 12 s on 16 vCPUs (AMD EPYC).", "r²SCAN+rVV10 relaxation of a slab in our DFT code, 3 runs (45 to 136 atoms): 61 to 469 s each on 16 vCPUs (AMD EPYC).", "r²SCAN+rVV10 single point of a slab in our DFT code, 3 runs (45 to 136 atoms): 67 to 537 s each on 16 vCPUs (AMD EPYC, Intel Xeon)."]}